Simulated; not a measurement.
{"series": "W clusters on α-cristobalite SiO₂(101) with 4.9 Si–H per nm²", "what_changes": "the number of atoms", "about": "These values are gathered from the members' own records, and the series may have further members that aren't given here. A pair of members is compared in the methods that have both. The methods disagree on it if two put it in opposite orders, each by more than any stated margin, and it's otherwise too close to tell if one is within that margin. Signs are counted likewise. A percentage is null where the mean size is within the margin. Agreement between methods doesn't show that they're right.", "quantities": [{"quantity": "heaped less flat, for the whole cluster (positive if flat is lower), in eV", "methods_and_checks": ["Slab DFT in our DFT code, on the lowest flat and heaped clusters that a search with learned potentials and DFT found. Each semilocal method relaxed those, and any hybrid's or VASP's values are single points. A positive binding is a gain. One that breaks or much stretches a bond of the slab counts as reacted, and is used only where no other was found, or where most clusters react. A cluster is heaped if an atom sits on top of others, or stands over 1.2 Å above one and clearly further from the slab, so an upright one counts. Any other is called flat, and can be tilted, puckered or even three-dimensional. Either may be a saddle. This method missed our own marks against measurements. In r²SCAN+rVV10, dimers' binding on metals had a median error of 47% (0.09 eV; always guessing the measured median gives 34%), too strong in 6 of 14, with the right sign in 10 of 11 changes over 0.1 eV. Lone atoms' binding, nearly all on metals, had a median error of 26% (0.53 eV; always guessing the measured median gives 15%), too strong in 21 of 26, with the right sign in 48 of 62 changes over 0.1 eV. Whether the flat cluster of six is the lower gave the observed wetting in 50 of 59 pairs, and wrongly said 'wets' in 9 and 'does not wet' in 0, while guessing that metals alone are wetted gets 50. No nitride, silica or passivated face was among these. The search can miss a form's lowest cluster, and the slab, its mesh or a sheet's cell can be too small. A search of twice the effort from another seed, on 25 random pairs whose surface mostly stays intact, ended over 0.1 eV lower for 8 of 129 structures and as much higher for 1 (by at most 1.2 eV, or 11% of that one's binding against free atoms). It found 6 forms that the first hadn't, and missed 3. With a denser mesh (and a metal one layer thicker) or a wider sheet, the binding per atom of 12 clusters of four against free atoms moved by at most 0.09 eV (2%). Heaped less flat moved by at most 0.11 eV (10% of its mean size), but for one case whose new search missed the lowest heap, by 2.0 eV."], "members": [{"member": "2 atoms", "note": "A reacted structure lies 2.7 eV lower in r²SCAN+rVV10. Its own record lists doubts.", "r²SCAN+rVV10": 0.05, "HSE06+D3(BJ)": 0.02}, {"member": "3 atoms", "note": "A reacted structure lies 3.8 eV lower in r²SCAN+rVV10. Its own record lists doubts.", "r²SCAN+rVV10": 0.16, "rev-vdW-DF2": 0.0}]}, {"quantity": "binding of the last atom, against a lone adatom, in eV", "methods_and_checks": ["Slab DFT in our DFT code, on the lowest flat and heaped clusters that a search with learned potentials and DFT found. Each semilocal method relaxed those, and any hybrid's or VASP's values are single points. A positive binding is a gain. One that breaks or much stretches a bond of the slab counts as reacted, and is used only where no other was found, or where most clusters react. A cluster is heaped if an atom sits on top of others, or stands over 1.2 Å above one and clearly further from the slab, so an upright one counts. Any other is called flat, and can be tilted, puckered or even three-dimensional. Either may be a saddle. This method missed our own marks against measurements. In r²SCAN+rVV10, dimers' binding on metals had a median error of 47% (0.09 eV; always guessing the measured median gives 34%), too strong in 6 of 14, with the right sign in 10 of 11 changes over 0.1 eV. Lone atoms' binding, nearly all on metals, had a median error of 26% (0.53 eV; always guessing the measured median gives 15%), too strong in 21 of 26, with the right sign in 48 of 62 changes over 0.1 eV. Whether the flat cluster of six is the lower gave the observed wetting in 50 of 59 pairs, and wrongly said 'wets' in 9 and 'does not wet' in 0, while guessing that metals alone are wetted gets 50. No nitride, silica or passivated face was among these. The search can miss a form's lowest cluster, and the slab, its mesh or a sheet's cell can be too small. A search of twice the effort from another seed, on 25 random pairs whose surface mostly stays intact, ended over 0.1 eV lower for 8 of 129 structures and as much higher for 1 (by at most 1.2 eV, or 11% of that one's binding against free atoms). It found 6 forms that the first hadn't, and missed 3. With a denser mesh (and a metal one layer thicker) or a wider sheet, the binding per atom of 12 clusters of four against free atoms moved by at most 0.09 eV (2%). Heaped less flat moved by at most 0.11 eV (10% of its mean size), but for one case whose new search missed the lowest heap, by 2.0 eV."], "members": [{"member": "2 atoms", "note": "A reacted structure lies 2.7 eV lower in r²SCAN+rVV10. Its own record lists doubts.", "r²SCAN+rVV10": 3.79, "HSE06+D3(BJ)": 3.39}, {"member": "3 atoms", "note": "A reacted structure lies 3.8 eV lower in r²SCAN+rVV10. Its own record lists doubts.", "r²SCAN+rVV10": 4.06}, {"member": "4 atoms", "note": "A reacted structure lies 3.6 eV lower in r²SCAN+rVV10. Its own record lists doubts.", "r²SCAN+rVV10": 5.04, "rev-vdW-DF2": 5.69}, {"member": "5 atoms", "note": "A reacted structure lies 3.4 eV lower in r²SCAN+rVV10. Its own record lists doubts.", "r²SCAN+rVV10": 5.9, "rev-vdW-DF2": 6.47}], "agreement": {"margin": 0.05, "all methods": {"on_each_member's_sign": {"agree": 3, "disagree": 0}, "on_each_pair's_order": {"agree": 1, "disagree": 0}}, "rev-vdW-DF2 against r²SCAN+rVV10": {"on_each_member's_sign": {"agree": 2, "disagree": 0}, "on_each_pair's_order": {"agree": 1, "disagree": 0}, "mean_difference": 0.61, "mean_absolute_difference_as_percent_of_the_mean_size": 11.2, "mean_absolute_difference_in_changes_between_members_as_percent_of_their_mean_size": 9.3}}}, {"quantity": "energy per atom over the bulk metal, in eV", "methods_and_checks": ["Slab DFT in our DFT code, on the lowest flat and heaped clusters that a search with learned potentials and DFT found. Each semilocal method relaxed those, and any hybrid's or VASP's values are single points. A positive binding is a gain. One that breaks or much stretches a bond of the slab counts as reacted, and is used only where no other was found, or where most clusters react. A cluster is heaped if an atom sits on top of others, or stands over 1.2 Å above one and clearly further from the slab, so an upright one counts. Any other is called flat, and can be tilted, puckered or even three-dimensional. Either may be a saddle. This method missed our own marks against measurements. In r²SCAN+rVV10, dimers' binding on metals had a median error of 47% (0.09 eV; always guessing the measured median gives 34%), too strong in 6 of 14, with the right sign in 10 of 11 changes over 0.1 eV. Lone atoms' binding, nearly all on metals, had a median error of 26% (0.53 eV; always guessing the measured median gives 15%), too strong in 21 of 26, with the right sign in 48 of 62 changes over 0.1 eV. Whether the flat cluster of six is the lower gave the observed wetting in 50 of 59 pairs, and wrongly said 'wets' in 9 and 'does not wet' in 0, while guessing that metals alone are wetted gets 50. No nitride, silica or passivated face was among these. The search can miss a form's lowest cluster, and the slab, its mesh or a sheet's cell can be too small. A search of twice the effort from another seed, on 25 random pairs whose surface mostly stays intact, ended over 0.1 eV lower for 8 of 129 structures and as much higher for 1 (by at most 1.2 eV, or 11% of that one's binding against free atoms). It found 6 forms that the first hadn't, and missed 3. With a denser mesh (and a metal one layer thicker) or a wider sheet, the binding per atom of 12 clusters of four against free atoms moved by at most 0.09 eV (2%). Heaped less flat moved by at most 0.11 eV (10% of its mean size), but for one case whose new search missed the lowest heap, by 2.0 eV."], "members": [{"member": "2 atoms", "note": "A reacted structure lies 2.7 eV lower in r²SCAN+rVV10. Its own record lists doubts.", "r²SCAN+rVV10": 6.04}, {"member": "3 atoms", "note": "A reacted structure lies 3.8 eV lower in r²SCAN+rVV10. Its own record lists doubts.", "r²SCAN+rVV10": 5.31, "rev-vdW-DF2": 4.94}, {"member": "4 atoms", "note": "A reacted structure lies 3.6 eV lower in r²SCAN+rVV10. Its own record lists doubts.", "r²SCAN+rVV10": 4.71, "PBEsol": 4.56, "rev-vdW-DF2": 4.36}, {"member": "5 atoms", "note": "A reacted structure lies 3.4 eV lower in r²SCAN+rVV10. Its own record lists doubts.", "r²SCAN+rVV10": 4.17, "rev-vdW-DF2": 3.86}], "agreement": {"margin": 0.04, "all methods": {"on_each_member's_sign": {"agree": 3, "disagree": 0}, "on_each_pair's_order": {"agree": 3, "disagree": 0}}, "rev-vdW-DF2 against r²SCAN+rVV10": {"on_each_member's_sign": {"agree": 3, "disagree": 0}, "on_each_pair's_order": {"agree": 3, "disagree": 0}, "mean_difference": -0.343, "mean_absolute_difference_as_percent_of_the_mean_size": 7.3, "mean_absolute_difference_in_changes_between_members_as_percent_of_their_mean_size": 5.3}}}]}